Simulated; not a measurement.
{"film": "amorphous In–Ga–Zn oxide (In:Ga:Zn = 2:1:2)", "defect": "one H in an oxygen vacancy", "series": "Single H atoms in oxygen vacancies in amorphous In–Ga–Zn oxide (In:Ga:Zn = 2:1:2), from site to site", "method": "Plane-wave PAW DFT in our DFT code, at the one k-point (¼, ¼, ¼) and at the film's own fixed lattice. r²SCAN found the structures, with the middle of a smooth cutoff at 330 eV in the searches and then at 540 eV. HSE06, DD-PBE0 and HISS are single points at those structures, at 510 eV. DD-PBE0 has 1/ε∞ = 0.265 of exact exchange, by the film's calculated ε∞, and HISS is a double range-separated hybrid. An even number of electrons was relaxed without spin, and then tested for a lower magnetic state in r²SCAN, but in the hybrids only at saddles with a narrow gap. \"HSE06, relaxed\" is no single point, but has each structure converged again in HSE06. At each charge DFT relaxed starting structures about the site, and for a full shell that stayed there a learned potential proposed more. The lowest form at the site was taken, which needn't be the lowest in the cell. Where hops were searched, it then settled, step by step, into any lower minimum that it reaches with its electrons kept, either over less than 0.2 eV or, if that minimum is no hop away, by a way no higher than its lowest hop. Values are for the settled form unless they say otherwise. Only forms with the H on metal were searched, and a hydroxyl beside trapped electrons may lie lower. Further electrons count as the defect's if a metal within 4.2 Å of the H has a good share of them, so their trap may be a new bond beside it. Some starts at −1 moved metals or an O by 1 to 3 Å to make room for one, and how fast such a form arises is unknown. The learned potential followed up only the first round of those starts, and only where that gave a new or lower form. A hop moves an O or H by over 1.5 Å to another site, or changes what an H is bonded to. It keeps any trapped electrons at every minimum and saddle on its way, and in r²SCAN has a barrier back of at least 0.15 eV. Its barrier is r²SCAN's highest saddle over the start, with no zero-point energy or correction for images. Where it has several, those within 0.1 eV of that one were tested too, and some lower ones, as where its prefactor is large. Its rate adds the waiting time over any of them that lengthens the wait by a quarter or more in some method. An untested one may still be the slowest. A rate is along that one way, and counts no time in any minimum but the start. A hop's end may fall further. A single hop may be undone, so these aren't the activation energies of diffusion. Climbing-image nudged elastic bands (NEBs) ran towards the likeliest neighbouring minima. A saddle was sought at each hump, and any that converged was relaxed down both sides, until saddles, or NEBs with no hump, joined the two ends, or a few rounds had run. The lowest hops found are given, with each sort of end in turn. Rates are from harmonic transition-state theory with quantum modes and no thermal expansion, times Skodje and Truhlar's tunnelling factor for a parabolic barrier. A prefactor is one saddle's rate divided by exp(−barrier/kT), so it includes the zero-point energy, which the barrier leaves out. Every method's rate has r²SCAN's prefactor, in which any other mode within 15 cm⁻¹ of zero counts as 15. The modes are the whole cell's, at the lower cutoff. Structures and charges are r²SCAN's. In, Ga and Zn count as bonded to O within 2.65, 2.35 and 2.5 Å, and to H within 2.45, 2.2 and 2.25. A bond to O is broken or made if it passes that by 0.15 Å on both sides. Coordinates are in Å from the O, the vacant site, the H or the middle of two H.", "film's_making": "The film is modelled by 7 cubic, periodic and stoichiometric cells of 161 atoms, with no surface and no hydrogen of their own. A learned potential cooled each from a melt, at 10 K/ps from 1,900 to 700 K, at no pressure. 1 more of this film's cells was dropped for beginning to crystallise. r²SCAN relaxed the cells to zero pressure, though a cube keeps a shear stress of about 1 GPa, and aged them: it put a vacancy (neutral, and +2) or a proton at each O, or a hydride beside each metal atom, relaxed, undid that and relaxed again, and kept any form that was over 0.04 eV lower with no O–O or metal–metal bond. A wider search can still find lower ones. A sputtered or ALD film isn't made so, and its structure may differ.", "known_errors": "At 34 sites r²SCAN's search was repeated with twice the effort and another seed. Of their 50 lowest barriers, 37 stayed within 0.05 eV. The rest moved by a median of 24%, and three several-fold, mostly as the defect began in another form. At the full cutoff and with opposite finite differences, 12 hops' r²SCAN prefactors moved by 0.08 of a decade (root mean square; 20%), but the harmonic approximation itself wasn't tested. Converged again in cells eight times as large, in r²SCAN at the lower cutoff, 61 barriers moved by 0.10 eV (root mean square; 12% of their mean), and most where the defect rearranges the film widely. Nine more had saddles whose filled level lay over r²SCAN's conduction edge or within 0.3 eV of it, and at least four of those ionised. Even with their electrons kept at the defect, the nine fell by 25% on average (17% in HSE06 at those structures), and two by over 75%. At the same structures, 31 r²SCAN barriers differed in VASP by 0.05 eV (root mean square; 6%). Against the RPA at the same structures, 36 barriers of defects with H were on average 12% lower in r²SCAN, and 7 to 8% in HSE06 and DD-PBE0, while HISS's scattered by 12%. For 24 of bare vacancies, the root mean square difference was 5% in HSE06 and DD-PBE0, 10% in r²SCAN and 14% in HISS.", "lab_check": "We found no measured barrier or rate that is known to be this defect's, so these values are unchecked. Models of films' anneals and transistors' drift that were built on like calculations have missed their tests against measurements.", "cell": {"atoms": "In28 Ga14 Zn28 O91", "side_Å": 12.74, "film's_density_g/cm³": 6.03}, "site": "cell 1, site 81 (InGaZn2), an O that was chosen at random, apart from its cell's others", "charges": [{"charge": "+1", "start": {"vacant_O_site_in_the_perfect_film": {"its_metals_(and_how_many_O_each_has)": "Ga at 1.94 Å (5 O), Zn at 1.98 Å (4 O), Zn at 1.99 Å (4 O), In at 2.22 Å (5 O)", "Bader_charge_e": -1.32, "electron's_potential_energy_over_the_mean_at_O_eV": -0.21}, "hydrogen_is": "H on metal", "hydrogen": [{"nearest_O_Å": 2.777, "its_metals": "Zn at 1.67 Å (3 O), Zn at 1.71 Å (3 O)", "Bader_charge_e": -0.44}]}, "search": "74 relaxations at neighbouring places, 51 NEBs and 54 saddles", "ionising": "It can give electrons to the conduction band, as it becomes a hydroxyl. In r²SCAN the lowest such way found has its top 2.51 eV over the start. That is only an upper bound, and has no rate, since the band lies well over its true edge at this k-point.", "hops": [{"hop": "H moves among the metals", "saddles_on_the_way": 7, "H_moves_Å": [1.62], "film's_change": {"furthest_move": "O by 1.82 Å", "move_over_0.5_Å": "9 O, 2 Zn and 3 Ga", "bonds_broken": "4 In–O, 2 Ga–O and 4 Zn–O", "bonds_made": "3 In–O, 3 Ga–O and 5 Zn–O"}, "saddle": {"its_unstable_mode_moves_most": "H", "hydrogen": [{"nearest_O_Å": 2.303, "its_metals": "Zn at 1.76 Å (4 O), Zn at 2.06 Å (4 O), In at 2.37 Å (5 O)", "Bader_charge_e": -0.47}], "atoms_within_3.5_Å_of_the_moving_H_xyz": "H 0.00 0.00 0.00; Zn -0.43 -1.08 -1.32; Zn -0.10 1.64 -1.24; O -1.82 0.56 -1.29; In 0.16 -0.20 2.35; O 2.01 -0.37 1.32; O 0.44 -2.52 -0.19; O 0.54 1.84 1.80; Ga -2.64 0.40 0.35; O 1.84 1.93 -0.85; Ga 2.09 -1.93 0.25; O -1.98 0.07 2.12; O 0.94 -0.39 -2.74; Ga 2.39 1.55 0.93", "imaginary_wavenumber_cm⁻¹": 149}, "end": {"hydrogen_is": "H on metal", "hydrogen": [{"nearest_O_Å": 2.316, "its_metals": "Ga at 1.75 Å (4 O), In at 1.99 Å (5 O)", "Bader_charge_e": -0.48}]}, "end_over_the_start_eV": {"r²SCAN": 0.15, "HSE06": 0.09, "DD-PBE0": 0.09, "HISS": 0.08}, "barrier_eV": {"r²SCAN": 0.56, "HSE06": 0.54, "DD-PBE0": 0.54, "HISS": 0.59, "HSE06, relaxed": 0.58}, "barrier's_range_across_methods": {"eV": 0.05, "percent_of_their_mean": 8}, "zero-point_change_eV": -0.04, "other_saddles_that_slow_it": [{"over_r²SCAN's_highest_eV": {"r²SCAN": -0.01, "HSE06": 0.03, "DD-PBE0": 0.03, "HISS": 0.04}, "imaginary_wavenumber_cm⁻¹": 58, "zero-point_change_eV": -0.01, "prefactor_THz": {"100 °C": 0.7, "250 °C": 0.64, "400 °C": 0.62}}, {"over_r²SCAN's_highest_eV": {"r²SCAN": -0.02, "HSE06": 0.0, "DD-PBE0": 0.0, "HISS": -0.02}, "imaginary_wavenumber_cm⁻¹": 59, "zero-point_change_eV": 0.0, "prefactor_THz": {"100 °C": 0.63, "250 °C": 0.64, "400 °C": 0.65}}], "rates": {"100 °C": {"prefactor_THz": 1.5, "log10_of_the_rate_per_second": {"r²SCAN": 4.0, "HSE06": 4.0, "DD-PBE0": 3.9, "HISS": 3.2, "HSE06, relaxed": 3.5}, "range_in_decades": 0.8, "H's_rate_over_D's": 1.1}, "250 °C": {"prefactor_THz": 1.2, "log10_of_the_rate_per_second": {"r²SCAN": 6.1, "HSE06": 6.1, "DD-PBE0": 6.0, "HISS": 5.6, "HSE06, relaxed": 5.7}, "range_in_decades": 0.5, "H's_rate_over_D's": 1.1}, "400 °C": {"prefactor_THz": 1.1, "log10_of_the_rate_per_second": {"r²SCAN": 7.3, "HSE06": 7.3, "DD-PBE0": 7.2, "HISS": 6.9, "HSE06, relaxed": 7.0}, "range_in_decades": 0.4, "H's_rate_over_D's": 1.1}}, "notes": ["At the end, relaxing in HSE06 led to another structure, with a move of 0.6 Å, so that has no value.", "Its rates, and H's over D's (in r²SCAN), count the other saddles given too, while the barrier and the prefactor beside them are those of r²SCAN's highest alone. A height over it is from single points at both saddles, as the search left them, with spin tested only at a narrow gap. Relaxed HSE06 takes HSE06's."]}, {"hop": "H moves among the metals", "saddles_on_the_way": 2, "H_moves_Å": [3.0], "film's_change": {"furthest_move": "O by 2.38 Å", "move_over_0.5_Å": "2 O, 2 Zn and 1 Ga", "bonds_broken": "4 Zn–O", "bonds_made": "4 Zn–O"}, "saddle": {"its_unstable_mode_moves_most": "H", "hydrogen": [{"nearest_O_Å": 2.18, "its_metals": "Zn at 1.68 Å (4 O), Zn at 1.75 Å (4 O)", "Bader_charge_e": -0.42}], "atoms_within_3.5_Å_of_the_moving_H_xyz": "H 0.00 0.00 0.00; Zn -0.15 1.24 1.12; Zn -0.23 -1.58 0.73; O 1.12 -1.67 -0.85; O -1.54 -0.11 1.71; Zn -2.32 -0.02 -0.15; Ga 0.78 -0.54 -2.26; O -1.59 1.82 -0.51; O 1.07 1.30 -2.02; O 1.79 1.46 1.59; Ga -0.31 2.46 -1.64; O -2.06 -2.20 0.09; O -0.81 -0.42 -3.18; Ga 2.95 -1.72 -0.49", "imaginary_wavenumber_cm⁻¹": 113}, "end": {"hydrogen_is": "H on metal", "hydrogen": [{"nearest_O_Å": 2.36, "its_metals": "Zn at 1.61 Å (3 O), In at 2.00 Å (4 O), Zn at 2.15 Å (4 O)", "Bader_charge_e": -0.45}]}, "end_over_the_start_eV": {"r²SCAN": -0.69, "HSE06": -0.69, "DD-PBE0": -0.69, "HISS": -0.73, "HSE06, relaxed": -0.67}, "barrier_eV": {"r²SCAN": 0.66, "HSE06": 0.7, "DD-PBE0": 0.71, "HISS": 0.8, "HSE06, relaxed": 0.72}, "barrier's_range_across_methods": {"eV": 0.14, "percent_of_their_mean": 19}, "zero-point_change_eV": -0.03, "rates": {"100 °C": {"prefactor_THz": 2.1, "log10_of_the_rate_per_second": {"r²SCAN": 3.4, "HSE06": 2.9, "DD-PBE0": 2.8, "HISS": 1.5, "HSE06, relaxed": 2.6}, "range_in_decades": 1.9, "H's_rate_over_D's": 1.1}, "250 °C": {"prefactor_THz": 2.0, "log10_of_the_rate_per_second": {"r²SCAN": 5.9, "HSE06": 5.6, "DD-PBE0": 5.5, "HISS": 4.6, "HSE06, relaxed": 5.3}, "range_in_decades": 1.3, "H's_rate_over_D's": 1.1}, "400 °C": {"prefactor_THz": 1.9, "log10_of_the_rate_per_second": {"r²SCAN": 7.3, "HSE06": 7.1, "DD-PBE0": 7.0, "HISS": 6.3, "HSE06, relaxed": 6.9}, "range_in_decades": 1.0, "H's_rate_over_D's": 1.1}}}, {"hop": "from H on metal to a hydroxyl", "saddles_on_the_way": 4, "H_moves_Å": [2.88], "film's_change": {"furthest_move": "O by 1.24 Å", "move_over_0.5_Å": "7 O, 4 Zn and 3 Ga", "bonds_broken": "4 In–O, 2 Ga–O and 4 Zn–O", "bonds_made": "3 In–O, 3 Ga–O and 5 Zn–O"}, "saddle": {"its_unstable_mode_moves_most": "H", "hydrogen": [{"nearest_O_Å": 1.351, "next_O_Å": 2.54, "between_those_O_Å": 2.79, "nearest_O's_metals": "Ga at 1.87 Å (4 O), Zn at 2.03 Å (4 O), Zn at 2.27 Å (5 O)", "its_metals": "Zn at 1.82 Å (3 O), Zn at 1.96 Å (3 O), Ga at 2.18 Å (4 O), Zn at 2.24 Å (4 O)", "Bader_charge_e": -0.01}], "atoms_within_3.5_Å_of_the_moving_H_xyz": "H 0.00 0.00 0.00; O -1.32 0.25 -0.16; Zn 1.52 1.01 -0.08; Zn 1.17 -1.55 -0.27; Ga -1.41 -0.17 1.66; Zn -0.74 0.12 -2.11; O 0.37 1.73 -1.82; O -0.36 -2.56 -0.99; O 0.88 2.87 0.48; O -1.43 1.62 2.19; Zn -0.60 3.11 -0.80; O 2.60 -1.13 -1.67; O -2.30 -1.78 1.63; O -0.43 -0.53 3.28", "imaginary_wavenumber_cm⁻¹": 1269}, "end": {"hydrogen_is": "a hydroxyl", "hydrogen": [{"nearest_O_Å": 0.97, "next_O_Å": 1.95, "between_those_O_Å": 2.6, "nearest_O's_metals": "Zn at 2.04 Å (5 O), Zn at 2.05 Å (4 O), Ga at 2.11 Å (4 O)", "Bader_charge_e": 0.56}], "trapped_electrons": {"of_the_highest_filled_level": "Zn with 3 O has 15% (and gains 0.40 e), Zn with 3 O has 14% (and gains 0.35 e), Ga with 4 O has 12% (and gains 0.49 e)", "closest_of_those_metals": "Zn–Zn at 2.58 Å, against 2.94 in the perfect film"}}, "end_over_the_start_eV": {"r²SCAN": 0.4, "HSE06": 0.35, "DD-PBE0": 0.36, "HISS": 0.56, "HSE06, relaxed": 0.37}, "barrier_eV": {"r²SCAN": 1.36, "HSE06": 1.41, "DD-PBE0": 1.44, "HISS": 1.65, "HSE06, relaxed": 1.44}, "barrier's_range_across_methods": {"eV": 0.28, "percent_of_their_mean": 19}, "zero-point_change_eV": -0.09, "rates": {"100 °C": {"prefactor_THz": 110.0, "log10_of_the_rate_per_second": {"r²SCAN": -4.3, "HSE06": -5.0, "DD-PBE0": -5.4, "HISS": -8.2, "HSE06, relaxed": -5.4}, "range_in_decades": 3.8, "H's_rate_over_D's": 4.2}, "250 °C": {"prefactor_THz": 32.0, "log10_of_the_rate_per_second": {"r²SCAN": 0.4, "HSE06": -0.1, "DD-PBE0": -0.4, "HISS": -2.4, "HSE06, relaxed": -0.4}, "range_in_decades": 2.7, "H's_rate_over_D's": 2.3}, "400 °C": {"prefactor_THz": 21.0, "log10_of_the_rate_per_second": {"r²SCAN": 3.1, "HSE06": 2.7, "DD-PBE0": 2.5, "HISS": 1.0, "HSE06, relaxed": 2.5}, "range_in_decades": 2.1, "H's_rate_over_D's": 1.8}}}]}], "note_on_the_runs": "A run of rough relaxations has up to four, with the time of all and the steps of the longest.", "run_times": ["rough r²SCAN relaxations of a search, in our DFT code, 30 runs (161 atoms): 217 to 830 s each on 8 vCPUs (AMD EPYC, Intel Xeon).", "rough r²SCAN bands, with their saddles and descents, in our DFT code, 51 runs (161 atoms): 65 to 1,626 s each on 8 vCPUs (AMD EPYC, Intel Xeon).", "r²SCAN saddle search and single point, in our DFT code, 4 runs (161 atoms): 191 to 445 s each on 8 vCPUs (AMD EPYC, Intel Xeon).", "single points in HSE06, DD-PBE0, HISS, with the search for lower states, in our DFT code, 6 runs (161 atoms): 36 to 39 s each on one H200.", "HSE06 saddle search and single point, in our DFT code, 3 runs (161 atoms): 26 to 44 s each on one H200.", "r²SCAN relaxation and single point, in our DFT code, 3 runs (161 atoms): 141 to 220 s each on 8 vCPUs (AMD EPYC, Intel Xeon).", "HSE06 relaxation and single point, in our DFT code, 3 runs (161 atoms): 20 to 23 s each on one H200.", "the whole cell's rough r²SCAN force constants, by finite differences, in our DFT code, 4 runs (161 atoms): 141 to 163 s each on one H200.", "the whole cell's rough r²SCAN force constants, by finite differences, in our DFT code, 2 runs (161 atoms): 194 to 208 s each on one H100.", "single points in r²SCAN, HSE06, DD-PBE0, HISS, with the search for lower states, in our DFT code, 3 runs (161 atoms): 45 to 50 s each on one H100."]}